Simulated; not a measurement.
{"material": "F-43m SiGe(110) on P4/nmm ThOSe(001)", "family": "junctions of semiconductors and insulators", "design": {"substrate": "ThOSe", "film": "SiGe", "fit": 1}, "method": "One abrupt interface between two stoichiometric slabs in vacuum, at 0 K, with the film strained to the substrate. Indices are on the axes of each space group's standard setting. Each crystal was relaxed beforehand in r²SCAN+rVV10 in VASP. The learned potential PET-MAD ranked its faces and endings, and with D3 chose the arrangement, and but for magnetic metals and some other magnets set the film's thinning and inner displacements and each slab's far face, which DFT holds as they are. r²SCAN+rVV10 in our DFT code (PAW, 480 eV, dipole correction) relaxed up to 6 Å on each side of the interface, and the same atoms of each slab alone, for up to three pairs of endings. The values are those of the pair with the highest work of separation less the cost of its two cuts, which is the potential's less what the bare slabs gain in DFT. Band edges are those of the unstrained bulk crystals in HSE06, plus any spin–orbit shift from r²SCAN in VASP, lined up by the atoms' potentials in each slab's middle, and followed to the interface along any field there.", "check_against_measurements": {"summary": "The valence offsets were compared with published measurements on 103 pairs, whatever face was measured, and the conduction offsets on 40, many of them derived from measured gaps. They were 0.91 and 0.93 eV off (root mean square). Half of the valence offsets were within 0.38 eV, but 19 missed by over 1 eV, and the worst by 3.9 eV. Sorted afterwards, those with a face that is said to be made neutral by a partly filled plane, or with a warning of a field, did no better than predicting no change, and those with a gap of over 6 eV were about 1.2 eV off. The work and the dipole are unchecked. About a fifth of the library was added after this comparison: most of its magnets, ordered alloys and semimetals, every crystal of over 24 atoms, and those with Pr, Nd or a noble gas.", "properties": {"valence offset": {"bar": "missed, with a mean error in a change of 0.92 eV, against a bar of 0.35 and 1.76 for predicting no change", "least_change_taken_as_resolved": "0.95 eV"}, "conduction offset": {"bar": "missed, with a mean error in a change of 0.70 eV, against a bar of 0.35 and 1.42 for predicting no change", "least_change_taken_as_resolved": "0.95 eV"}}}, "known_limit": "Our DFT code often warns that a k-mesh, which is shifted off Γ, lacks the crystal's symmetry. For 107 bulk crystals with that warning, the HSE06 gaps were within 0.1 eV of VASP's. Its effect on the slabs is untested.", "warnings": ["Nothing tests how far the two crystals would react in time, or whether this interface could be grown. Other faces, endings or oxygen contents can give very different values."], "caution": "Some of these results are doubtful; see the notes after them.", "substrate": {"formula": "ThOSe", "space_group": "P4/nmm", "lattice_lengths_A": [4.03, 4.03, 7.042], "face": "(001)", "cells_in_the_ending": 1, "outer_planes_before_relaxing": "Se, Th at 1.2 Å, O₂ at 2.5 Å", "on_the_relaxed_bare_face": "each element's outermost atom lies at a depth of 0.0 Å for Se, 1.3 Å for Th and 2.6 Å for O", "hse06_gap_eV": 1.31, "r2scan_rvv10_gap_without_spin_orbit_coupling_eV": 1.17, "spin_orbit_coupling_included": true, "bare_ionisation_energy_eV": 6.3, "bare_electron_affinity_eV": 4.99}, "film": {"formula": "SiGe", "space_group": "F-43m", "lattice_lengths_A": [5.53, 5.53, 5.53], "face": "(110)", "cells_in_the_ending": 1, "outer_planes_before_relaxing": "SiGe, SiGe at 2.0 Å", "on_the_relaxed_bare_face": "each element's outermost atom lies at a depth of 0.0 Å for Ge and 0.8 Å for Si", "note": "The lattice lengths are the unstrained crystal's, and the bare levels the strained film's.", "hse06_gap_eV": 1.01, "r2scan_rvv10_gap_without_spin_orbit_coupling_eV": 0.72, "spin_orbit_coupling_included": true, "bare_ionisation_energy_eV": 5.1, "bare_electron_affinity_eV": 4.09}, "fit": "3 cells of SiGe(110) on 4 of ThOSe(001), with [001] along [110], in 65.0 Å² and 174 atoms; the film is strained by +3.0% and −2.8% in the plane and −0.4% along its normal", "values": {"valence_offset_eV": 1.49, "conduction_offset_eV": 1.19, "work_of_separation_J_per_m2": 0.75, "shortest_distance_across_A": 2.42, "interface_dipole_eV": 0.29, "alignment": "a broken gap (type III), with the lower conduction edge in ThOSe and the higher valence edge in SiGe"}, "standard_errors": {"valence_offset_eV": 0.2, "conduction_offset_eV": 0.2, "interface_dipole_eV": 0.2}, "definitions": {"valence_offset_eV": "The film's valence edge less the substrate's.", "conduction_offset_eV": "The film's conduction edge less the substrate's.", "work_of_separation_J_per_m2": "The energy to part the interface into two relaxed slabs, with the film still strained.", "shortest_distance_across_A": "The shortest distance between an atom of the substrate and one of the film.", "interface_dipole_eV": "How far joining raises the film's levels against the substrate's, from where a common vacuum level puts them.", "standard_errors": "Rough allowances for tied endings, a field in a slab, charge in r²SCAN's bands or a semimetal's gap on the k-mesh. They aren't statistical, and leave out the method's own error."}, "search": ["the learned potential PET-MAD, with D3's dispersion, relaxed 32 placings, and has a work of separation of 0.78 J/m² for this one", "ThOSe ends, before relaxing and in one cell of its face, in Se, Th at 1.2 Å, O₂ at 2.5 Å", "SiGe ends, before relaxing and in one cell of its face, in SiGe, SiGe at 2.0 Å", "the far face of SiGe, away from the interface, is capped with hydrogen, which the count of atoms includes"], "other_endings": [], "bonding": "shortest distance across 2.42 Å (Si–Se, the film's atom first); contacts within 1.17 times their covalent radii and 0.7 Å of both atoms' shortest: Si–Se 3.1 per nm² at 2.42 Å, Ge–Se 1.5 per nm² at 2.46 Å, Si–Th 1.5 per nm² at 3.16 Å, Ge–Th 3.1 per nm² at 3.34 Å", "structure": {"cell_A": [[4.03, 4.03, 0.0], [-8.06, 8.06, 0.0], [0.0, 0.0, 64.0]], "symbols": "Se Th O O Th Se Se Th O O Th Se Se Th O O Th Se Se Th O O Th Se Se Th O O Th Se Se Th O O Th Se Se Th O O Th Se Se Th O O Th Se Se Th O O Th Se Se Th O O Th Se Se Th O O Th Se Se Th O O Th Se Se Th O O Th Se Se Th O O Th Se Se Th O O Th Se Se Th O O Th Se Ge Si Ge Si Ge Si Ge Si Ge Si Ge Si Ge Si Ge Si Ge Si Ge Si Ge Si Ge Si H H Ge Si Ge Si Ge Si Ge Si Ge Si Ge Si Ge Si Ge Si Ge Si Ge Si Ge Si Ge Si H H Ge Si Ge Si Ge Si Ge Si Ge Si Ge Si Ge Si Ge Si Ge Si Ge Si Ge Si Ge Si H H", "substrate_atoms": 96, "positions_from_the_learned_potential_A": [[-2.02, 4.03, 6.53], [-4.03, 6.04, 7.82], [-4.03, 4.03, 9.11], [-2.01, 6.05, 9.11], [-2.02, 4.03, 10.43], [-4.03, 6.05, 11.64], [-2.02, 4.03, 13.58], [-4.03, 6.05, 14.81], [-4.03, 4.03, 16.13], [-2.02, 6.05, 16.13], [-2.02, 4.03, 17.46], [-4.03, 6.05, 18.68], [-2.02, 4.03, 20.62], [-4.03, 6.05, 21.85], [-4.03, 4.03, 23.17], [-2.02, 6.05, 23.17], [-2.02, 4.03, 24.5], [-4.03, 6.05, 25.72], [-2.02, 4.03, 27.67], [-4.04, 6.05, 28.82], [-0.0, 8.03, 30.21], [-2.02, 6.04, 30.2], [-2.02, 4.02, 31.37], [-3.96, 5.82, 32.84], [-2.02, 8.06, 6.53], [-4.03, 10.07, 7.82], [-4.03, 8.06, 9.11], [-6.04, 6.05, 9.11], [-2.02, 8.06, 10.43], [-4.03, 10.08, 11.64], [-2.02, 8.06, 13.58], [-4.03, 10.08, 14.81], [-4.03, 8.06, 16.13], [-2.02, 10.08, 16.13], [-2.02, 8.06, 17.46], [-4.03, 10.08, 18.68], [-2.02, 8.06, 20.62], [-4.03, 10.08, 21.85], [-4.03, 8.06, 23.17], [-2.02, 10.08, 23.17], [-2.02, 8.06, 24.5], [-4.03, 10.08, 25.72], [-2.02, 8.06, 27.67], [-4.01, 10.09, 28.95], [-4.01, 8.01, 30.22], [-5.95, 6.04, 30.19], [-2.04, 8.06, 31.51], [-3.93, 10.17, 32.44], [-6.05, 8.06, 6.53], [-0.0, 2.01, 7.82], [-8.06, 8.06, 9.11], [-6.04, 10.08, 9.11], [-6.05, 8.06, 10.43], [0.0, 2.02, 11.64], [-6.05, 8.06, 13.58], [0.0, 2.02, 14.81], [0.0, 0.0, 16.13], [2.02, 2.02, 16.13], [-6.05, 8.06, 17.46], [0.0, 2.02, 18.68], [-6.05, 8.06, 20.62], [0.0, 2.02, 21.85], [0.0, 0.0, 23.17], [2.02, 2.02, 23.17], [-6.05, 8.06, 24.5], [0.0, 2.02, 25.72], [-6.05, 8.06, 27.67], [0.0, 2.01, 28.82], [-0.0, 0.09, 30.19], [1.97, 2.03, 30.22], [-6.02, 8.09, 31.51], [-0.22, 2.08, 32.84], [2.01, 4.03, 6.53], [-0.0, 6.04, 7.82], [0.0, 4.03, 9.11], [-2.01, 2.02, 9.11], [2.02, 4.03, 10.43], [0.0, 6.05, 11.64], [2.02, 4.03, 13.58], [0.0, 6.05, 14.81], [0.0, 4.03, 16.13], [2.02, 6.05, 16.13], [2.02, 4.03, 17.46], [0.0, 6.05, 18.68], [2.02, 4.03, 20.62], [0.0, 6.05, 21.85], [0.0, 4.03, 23.17], [2.02, 6.05, 23.17], [2.02, 4.03, 24.5], [0.0, 6.05, 25.72], [2.02, 4.03, 27.67], [-0.01, 6.04, 28.83], [-0.01, 4.03, 30.2], [1.99, 6.04, 30.21], [2.02, 4.0, 31.52], [-0.02, 6.02, 32.8], [-6.62, 7.48, 56.19], [3.14, 3.8, 56.21], [-3.25, 8.17, 54.29], [-5.61, 8.5, 54.29], [-6.61, 7.5, 52.35], [-2.25, 9.17, 52.35], [-3.25, 8.17, 50.41], [-5.62, 8.5, 50.41], [-6.61, 7.5, 48.46], [-2.26, 9.17, 48.46], [-3.25, 8.17, 46.51], [-5.62, 8.5, 46.51], [-6.61, 7.5, 44.56], [-2.26, 9.17, 44.56], [-3.25, 8.17, 42.62], [-5.62, 8.5, 42.62], [-6.61, 7.5, 40.67], [-2.26, 9.17, 40.67], [-3.26, 8.19, 38.72], [-5.62, 8.49, 38.72], [-6.52, 7.58, 36.69], [-2.29, 9.23, 36.79], [-3.09, 8.33, 34.76], [-5.53, 8.57, 34.7], [-6.02, 8.09, 57.47], [2.54, 3.21, 57.44], [-1.25, 2.11, 56.19], [0.45, 6.49, 56.21], [2.13, 2.79, 54.29], [-0.23, 3.12, 54.29], [-1.23, 2.12, 52.35], [3.12, 3.79, 52.35], [2.12, 2.8, 50.41], [-0.24, 3.12, 50.41], [-1.24, 2.13, 48.46], [3.12, 3.79, 48.46], [2.12, 2.8, 46.51], [-0.24, 3.12, 46.51], [-1.24, 2.13, 44.56], [3.12, 3.79, 44.56], [2.12, 2.8, 42.62], [-0.24, 3.12, 42.62], [-1.24, 2.13, 40.67], [3.12, 3.79, 40.67], [2.14, 2.78, 38.72], [-0.23, 3.11, 38.72], [-1.28, 2.04, 36.82], [3.19, 3.75, 36.79], [2.29, 2.94, 34.76], [-0.04, 3.0, 35.04], [-0.64, 2.72, 57.47], [-0.15, 5.9, 57.44], [-3.94, 4.79, 56.19], [-2.24, 9.18, 56.21], [-0.56, 5.48, 54.29], [-2.92, 5.81, 54.29], [-3.92, 4.81, 52.35], [0.43, 6.48, 52.35], [-0.57, 5.49, 50.41], [-2.93, 5.81, 50.41], [-3.93, 4.81, 48.46], [0.43, 6.48, 48.46], [-0.57, 5.49, 46.51], [-2.93, 5.81, 46.51], [-3.93, 4.81, 44.56], [0.43, 6.48, 44.56], [-0.57, 5.49, 42.62], [-2.93, 5.81, 42.62], [-3.93, 4.81, 40.67], [0.43, 6.48, 40.67], [-0.58, 5.47, 38.74], [-2.94, 5.81, 38.72], [-4.01, 4.77, 36.82], [0.41, 6.45, 36.77], [-0.75, 5.29, 35.0], [-3.04, 6.0, 35.04], [-3.33, 5.4, 57.47], [-2.83, 8.59, 57.44]], "relaxed_positions_A": [[-2.02, 4.03, 6.53], [-4.03, 6.04, 7.82], [-4.03, 4.03, 9.11], [-2.01, 6.05, 9.11], [-2.02, 4.03, 10.43], [-4.03, 6.05, 11.64], [-2.02, 4.03, 13.58], [-4.03, 6.05, 14.81], [-4.03, 4.03, 16.13], [-2.02, 6.05, 16.13], [-2.02, 4.03, 17.46], [-4.03, 6.05, 18.68], [-2.02, 4.03, 20.62], [-4.03, 6.05, 21.85], [-4.03, 4.03, 23.17], [-2.02, 6.05, 23.17], [-2.02, 4.03, 24.5], [-4.03, 6.05, 25.72], [-2.02, 4.03, 27.67], [-4.04, 6.05, 28.85], [-0.0, 8.02, 30.22], [-2.02, 6.03, 30.21], [-2.02, 4.02, 31.41], [-3.99, 5.83, 32.87], [-2.02, 8.06, 6.53], [-4.03, 10.07, 7.82], [-4.03, 8.06, 9.11], [-6.04, 6.05, 9.11], [-2.02, 8.06, 10.43], [-4.03, 10.08, 11.64], [-2.02, 8.06, 13.58], [-4.03, 10.08, 14.81], [-4.03, 8.06, 16.13], [-2.02, 10.08, 16.13], [-2.02, 8.06, 17.46], [-4.03, 10.08, 18.68], [-2.02, 8.06, 20.62], [-4.03, 10.08, 21.85], [-4.03, 8.06, 23.17], [-2.02, 10.08, 23.17], [-2.02, 8.06, 24.5], [-4.03, 10.08, 25.72], [-2.02, 8.06, 27.67], [-4.01, 10.09, 28.98], [-4.01, 8.01, 30.23], [-5.95, 6.03, 30.19], [-2.05, 8.06, 31.56], [-3.93, 10.17, 32.45], [-6.05, 8.06, 6.53], [-0.0, 2.01, 7.82], [-8.06, 8.06, 9.11], [-6.04, 10.08, 9.11], [-6.05, 8.06, 10.43], [0.0, 2.02, 11.64], [-6.05, 8.06, 13.58], [0.0, 2.02, 14.81], [0.0, 0.0, 16.13], [2.02, 2.02, 16.13], [-6.05, 8.06, 17.46], [0.0, 2.02, 18.68], [-6.05, 8.06, 20.62], [0.0, 2.02, 21.85], [0.0, 0.0, 23.17], [2.02, 2.02, 23.17], [-6.05, 8.06, 24.5], [0.0, 2.02, 25.72], [-6.05, 8.06, 27.67], [0.0, 2.0, 28.85], [-0.01, 0.1, 30.19], [1.96, 2.03, 30.23], [-6.03, 8.08, 31.55], [-0.21, 2.06, 32.87], [2.01, 4.03, 6.53], [-0.0, 6.04, 7.82], [0.0, 4.03, 9.11], [-2.01, 2.02, 9.11], [2.02, 4.03, 10.43], [0.0, 6.05, 11.64], [2.02, 4.03, 13.58], [0.0, 6.05, 14.81], [0.0, 4.03, 16.13], [2.02, 6.05, 16.13], [2.02, 4.03, 17.46], [0.0, 6.05, 18.68], [2.02, 4.03, 20.62], [0.0, 6.05, 21.85], [0.0, 4.03, 23.17], [2.02, 6.05, 23.17], [2.02, 4.03, 24.5], [0.0, 6.05, 25.72], [2.02, 4.03, 27.67], [-0.0, 6.04, 28.86], [-0.02, 4.03, 30.21], [1.98, 6.04, 30.22], [2.01, 4.0, 31.56], [-0.01, 6.04, 32.84], [-6.62, 7.47, 56.19], [3.14, 3.8, 56.2], [-3.25, 8.16, 54.29], [-5.6, 8.49, 54.29], [-6.61, 7.49, 52.35], [-2.25, 9.16, 52.35], [-3.25, 8.16, 50.4], [-5.62, 8.49, 50.4], [-6.61, 7.49, 48.46], [-2.26, 9.16, 48.45], [-3.25, 8.16, 46.51], [-5.62, 8.49, 46.51], [-6.61, 7.49, 44.56], [-2.26, 9.16, 44.56], [-3.25, 8.16, 42.61], [-5.62, 8.49, 42.61], [-6.61, 7.49, 40.67], [-2.26, 9.16, 40.67], [-3.27, 8.2, 38.71], [-5.62, 8.48, 38.71], [-6.5, 7.6, 36.67], [-2.3, 9.25, 36.78], [-3.06, 8.33, 34.73], [-5.52, 8.58, 34.64], [-6.02, 8.08, 57.46], [2.54, 3.2, 57.44], [-1.25, 2.1, 56.19], [0.45, 6.48, 56.2], [2.13, 2.79, 54.29], [-0.23, 3.12, 54.29], [-1.23, 2.12, 52.35], [3.12, 3.78, 52.35], [2.12, 2.79, 50.4], [-0.24, 3.11, 50.4], [-1.24, 2.12, 48.46], [3.12, 3.79, 48.45], [2.12, 2.79, 46.51], [-0.24, 3.11, 46.51], [-1.24, 2.12, 44.56], [3.12, 3.79, 44.56], [2.12, 2.79, 42.61], [-0.24, 3.11, 42.61], [-1.24, 2.12, 40.67], [3.12, 3.79, 40.67], [2.15, 2.78, 38.71], [-0.23, 3.11, 38.72], [-1.29, 2.02, 36.84], [3.21, 3.75, 36.78], [2.29, 2.98, 34.73], [-0.02, 3.0, 35.09], [-0.64, 2.71, 57.46], [-0.15, 5.89, 57.44], [-3.93, 4.78, 56.19], [-2.24, 9.17, 56.2], [-0.56, 5.47, 54.29], [-2.92, 5.8, 54.29], [-3.92, 4.8, 52.35], [0.43, 6.47, 52.35], [-0.57, 5.48, 50.4], [-2.93, 5.8, 50.4], [-3.93, 4.81, 48.46], [0.43, 6.47, 48.45], [-0.57, 5.48, 46.51], [-2.93, 5.8, 46.51], [-3.93, 4.81, 44.56], [0.43, 6.47, 44.56], [-0.57, 5.48, 42.61], [-2.93, 5.8, 42.61], [-3.93, 4.81, 40.67], [0.43, 6.47, 40.67], [-0.59, 5.45, 38.75], [-2.94, 5.82, 38.72], [-4.02, 4.76, 36.84], [0.4, 6.44, 36.8], [-0.78, 5.26, 35.04], [-3.05, 6.02, 35.09], [-3.33, 5.4, 57.46], [-2.83, 8.58, 57.44]], "largest_force_eV_per_A": 0.019}, "notes_on_the_results": {"warnings": ["Alone, the slab of SiGe has states deep in its gap, as a face that isn't fully reconstructed does. Its bare levels, the dipole and the work may therefore be far from a real surface's, and so may the line-up where the crystals hardly bond.", "In r²SCAN's narrower gaps the two crystals' bands overlap, so charge that passes between them may make the offsets too small."]}, "run_times": ["structure search with the learned potential PET-MAD and D3 (174 atoms): 198 s on 16 vCPUs (Intel Xeon).", "r²SCAN+rVV10 potentials and edges of a bulk crystal in our DFT code, 2 runs (2 to 6 atoms): 3 to 6 s each on 16 vCPUs (AMD EPYC).", "HSE06 band edges of a bulk crystal in our DFT code, 2 runs (2 to 6 atoms): 4 to 9 s each on 16 vCPUs (AMD EPYC).", "r²SCAN+rVV10 relaxation of a slab in our DFT code, 3 runs (78 to 174 atoms): 149 to 1,489 s each on 16 vCPUs (AMD EPYC, Intel Xeon).", "r²SCAN+rVV10 single point of a slab in our DFT code, 3 runs (78 to 174 atoms): 102 to 574 s each on 16 vCPUs (AMD EPYC, Intel Xeon)."]}